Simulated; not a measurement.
{"material": "Pnma SrSnO₃(001) on F-43m CdTe(110)", "family": "junctions of semiconductors and insulators", "design": {"substrate": "CdTe", "film": "SrSnO3", "fit": 1}, "method": "One abrupt interface between two stoichiometric slabs in vacuum, at 0 K, with the film strained to the substrate. Indices are on the axes of each space group's standard setting. Each crystal was relaxed beforehand in r²SCAN+rVV10 in VASP. The learned potential PET-MAD ranked its faces and endings, and with D3 chose the arrangement, and but for magnetic metals and some other magnets set the film's thinning and inner displacements and each slab's far face, which DFT holds as they are. r²SCAN+rVV10 in our DFT code (PAW, 480 eV, dipole correction) relaxed up to 6 Å on each side of the interface, and the same atoms of each slab alone, for up to three pairs of endings. The values are those of the pair with the highest work of separation less the cost of its two cuts, which is the potential's. That pair's bare film is then compared, by its shape, with a table, made once beforehand, of the substrates that this library's calculations relaxed for the same cut of its face. Here the most like of them lies clearly above the lowest in a cell that tiles this one, of those with no more paired anions. So the film is also started from that lowest slab, strained to fit, and relaxed and run in the same way as the search's. It ends 0.15 J/m² lower, so the work of separation, the film's bare levels and the dipole are that film's. The field that carries the film's band edges to the interface in the joined cell is still fitted with the search's own film. Band edges are those of the unstrained bulk crystals in HSE06, plus any spin–orbit shift, lined up by the atoms' potentials in each slab's middle, and followed to the interface along any field there. The spin–orbit shifts of CdTe and SrSnO₃ are from r²SCAN in VASP.", "check_against_measurements": {"summary": "The valence offsets were compared with published measurements on 103 pairs, whatever face was measured, and the conduction offsets on 40, many of them derived from measured gaps. They were 0.91 and 0.93 eV off (root mean square). Half of the valence offsets were within 0.38 eV, but 19 missed by over 1 eV, and the worst by 3.9 eV. Sorted afterwards, those with a face that is said to be made neutral by a partly filled plane, or with a warning of a field, did no better than predicting no change, and those with a gap of over 6 eV were about 1.2 eV off. The work and the dipole are unchecked. About a fifth of the library was added after this comparison: most of its magnets, ordered alloys and semimetals, every crystal of over 24 atoms, and those with Pr, Nd or a noble gas.", "properties": {"valence offset": {"bar": "missed, with a mean error in a change of 0.92 eV, against a bar of 0.35 and 1.76 for predicting no change", "least_change_taken_as_resolved": "0.95 eV"}, "conduction offset": {"bar": "missed, with a mean error in a change of 0.70 eV, against a bar of 0.35 and 1.42 for predicting no change", "least_change_taken_as_resolved": "0.95 eV"}}}, "known_limit": "Our DFT code often warns that a k-mesh, which is shifted off Γ, lacks the crystal's symmetry. For 107 bulk crystals with that warning, the HSE06 gaps were within 0.1 eV of VASP's. Its effect on the slabs is untested.", "warnings": ["Nothing tests how far the two crystals would react in time, or whether this interface could be grown. Other faces, endings or oxygen contents can give very different values."], "caution": "Some of these results are doubtful; see the notes after them.", "substrate": {"formula": "CdTe", "space_group": "F-43m", "lattice_lengths_A": [6.527, 6.527, 6.527], "face": "(110)", "cells_in_the_ending": 1, "outer_planes_before_relaxing": "CdTe, CdTe at 2.3 Å", "on_the_relaxed_bare_face": "each element's outermost atom lies at a depth of 0.0 Å for Te and 0.8 Å for Cd", "hse06_gap_eV": 1.29, "r2scan_rvv10_gap_without_spin_orbit_coupling_eV": 1.17, "spin_orbit_coupling_included": true, "bare_ionisation_energy_eV": 5.45, "bare_electron_affinity_eV": 4.16}, "film": {"formula": "SrSnO3", "space_group": "Pnma", "lattice_lengths_A": [5.719, 8.081, 5.718], "face": "(001)", "cells_in_the_ending": 1, "outer_planes_before_relaxing": "O, O at 0.4 Å, O at 1.2 Å, Sr₂Sn₂ at 1.6 Å (the cut goes through a plane of O₂, and leaves it partly filled, with O)", "on_the_relaxed_bare_face": "each element's outermost atom lies at a depth of 0.0 Å for O, 0.6 Å for Sr and 1.1 Å for Sn", "note": "The lattice lengths are the unstrained crystal's, and the bare levels the strained film's.", "hse06_gap_eV": 3.57, "r2scan_rvv10_gap_without_spin_orbit_coupling_eV": 2.65, "spin_orbit_coupling_included": true, "bare_ionisation_energy_eV": 7.53, "bare_electron_affinity_eV": 3.96}, "fit": "2 cells of SrSnO₃(001) on 3 of CdTe(110), with [010] along [1-1-2], in 90.4 Å² and 200 atoms; the film is strained by −1.1% and −1.2% in the plane and +0.9% along its normal", "values": {"valence_offset_eV": -2.51, "conduction_offset_eV": -0.22, "work_of_separation_J_per_m2": 0.6, "shortest_distance_across_A": 2.19, "interface_dipole_eV": -0.43, "alignment": "staggered (type II), with the lower conduction edge in SrSnO₃ and the higher valence edge in CdTe"}, "standard_errors": {}, "definitions": {"valence_offset_eV": "The film's valence edge less the substrate's.", "conduction_offset_eV": "The film's conduction edge less the substrate's.", "work_of_separation_J_per_m2": "The energy to part the interface into two relaxed slabs, with the film still strained.", "shortest_distance_across_A": "The shortest distance between an atom of the substrate and one of the film.", "interface_dipole_eV": "How far joining raises the film's levels against the substrate's, from where a common vacuum level puts them."}, "search": ["the learned potential PET-MAD, with D3's dispersion, relaxed 48 placings of 2 pairs of endings, and has a work of separation of 0.81 J/m² for this one, against its own bare slabs", "CdTe ends, before relaxing and in one cell of its face, in CdTe, CdTe at 2.3 Å", "SrSnO₃ ends, before relaxing and in one cell of its face, in O, O at 0.4 Å, O at 1.2 Å, Sr₂Sn₂ at 1.6 Å (the cut goes through a plane of O₂, and leaves it partly filled, with O)"], "other_endings": ["with SrSnO₃ ending in O₂, O at 0.9 Å, Sr₂Sn₂ at 1.2 Å, O at 1.6 Å, the search's own cells rank 0.07 J/m² behind in the same DFT, and that pair was taken no further"], "bonding": "shortest distance across 2.19 Å (O–Cd, the film's atom first); contacts within 1.17 times their covalent radii and 0.7 Å of both atoms' shortest: O–Cd 3.3 per nm² at 2.19–2.29 Å, Sn–Te 2.2 per nm² at 3.08 Å, Sr–Te 3.3 per nm² at 3.25–3.65 Å", "structure": {"cell_A": [[4.615, 6.527, 0.0], [-9.23, 6.527, 0.0], [0.0, 0.0, 56.0]], "symbols": "Cd Te Cd Te Cd Te Cd Te Cd Te Cd Te Cd Te Cd Te Cd Te Cd Te Cd Te Cd Te Cd Te Cd Te Cd Te Cd Te Cd Te Cd Te Cd Te Cd Te Cd Te Cd Te Cd Te Cd Te Cd Te Cd Te Cd Te Cd Te Cd Te Cd Te O O O Sr Sn Sn Sr O O O O O O Sr Sn Sn Sr O O O O O O Sr Sn Sn Sr O O O O O O Sr Sn Sn Sr O O O O O O Sr Sn Sn Sr O O O O O O Sr Sn Sn Sr O O O O O O Sr Sn Sn Sr O O O O O O Sr Sn Sn Sr O O O O O O Sr Sn Sn Sr O O O O O O Sr Sn Sn Sr O O O O O O Sr Sn Sn Sr O O O O O O Sr Sn Sn Sr O O O O O O Sr Sn Sn Sr O O O O O O Sr Sn Sn Sr O O O", "substrate_atoms": 60, "positions_from_the_learned_potential_A": [[-2.31, 10.26, 7.6], [-4.62, 11.57, 6.8], [-4.62, 6.46, 9.22], [-2.31, 8.11, 9.35], [-2.31, 9.79, 11.61], [-4.62, 11.42, 11.61], [-4.62, 13.05, 13.92], [-2.31, 8.16, 13.92], [-2.31, 9.79, 16.22], [-4.62, 11.42, 16.22], [-4.62, 6.53, 18.53], [-2.31, 8.16, 18.53], [-2.31, 9.79, 20.84], [-4.62, 11.42, 20.84], [-4.62, 6.53, 23.15], [-2.31, 8.16, 23.15], [-2.13, 9.89, 25.34], [-4.51, 11.42, 25.43], [-4.56, 7.09, 27.45], [-1.99, 8.01, 27.3], [2.3, 3.73, 7.6], [-0.0, 5.04, 6.8], [-4.62, 12.99, 9.22], [-6.93, 8.11, 9.35], [2.31, 3.26, 11.61], [0.0, 4.9, 11.61], [0.0, 6.53, 13.92], [-6.92, 8.16, 13.92], [2.31, 3.26, 16.22], [0.0, 4.9, 16.22], [0.0, 0.0, 18.53], [-6.92, 8.16, 18.53], [-6.92, 9.79, 20.84], [0.0, 4.9, 20.84], [0.0, 0.0, 23.15], [-6.92, 8.16, 23.15], [2.34, 3.37, 25.4], [-0.05, 4.77, 25.37], [0.12, 0.18, 27.52], [-6.96, 8.53, 27.89], [-2.31, 3.73, 7.6], [-4.62, 5.04, 6.8], [-0.0, 6.46, 9.22], [2.3, 8.11, 9.35], [-2.31, 3.26, 11.61], [-4.62, 4.9, 11.61], [-4.62, 6.53, 13.92], [2.31, 8.16, 13.92], [-2.31, 3.26, 16.22], [-4.62, 4.9, 16.22], [0.0, 6.53, 18.53], [2.31, 8.16, 18.53], [-2.31, 3.26, 20.84], [-4.62, 4.9, 20.84], [0.0, 6.53, 23.15], [2.31, 8.16, 23.15], [-2.39, 3.17, 25.6], [-4.55, 5.02, 25.52], [0.03, 6.09, 27.88], [2.24, 7.97, 27.86], [2.05, 3.05, 49.2], [2.5, 7.31, 49.1], [-2.16, 3.49, 48.48], [2.32, 5.18, 48.09], [-1.38, 5.29, 48.01], [1.33, 8.38, 47.96], [-0.02, 1.99, 48.32], [-4.68, 10.11, 47.75], [-4.63, 12.85, 46.96], [-7.24, 8.86, 46.5], [2.2, 7.93, 46.21], [-0.14, 4.22, 46.68], [2.32, 5.15, 45.57], [-6.94, 6.85, 45.12], [1.15, 3.52, 45.16], [3.49, 6.78, 45.17], [0.11, 6.72, 45.14], [-0.03, 1.9, 44.72], [-4.63, 12.16, 43.89], [-6.61, 9.37, 43.88], [2.3, 7.26, 43.52], [0.32, 4.47, 43.53], [-2.24, 3.48, 42.67], [2.43, 5.08, 42.28], [-1.15, 5.16, 42.26], [1.16, 8.42, 42.26], [-0.1, 1.97, 42.25], [-4.66, 10.09, 41.86], [-4.59, 12.84, 41.0], [-7.23, 9.1, 41.0], [2.33, 7.94, 40.64], [-0.3, 4.21, 40.64], [2.26, 5.2, 39.78], [-7.03, 6.87, 39.4], [1.16, 3.52, 39.38], [3.47, 6.79, 39.38], [0.12, 6.71, 39.36], [0.06, 1.85, 38.98], [-4.63, 12.16, 38.12], [-6.61, 9.37, 38.11], [2.3, 7.26, 37.75], [0.32, 4.47, 37.76], [-2.24, 3.48, 36.9], [2.43, 5.08, 36.51], [-1.15, 5.16, 36.49], [1.16, 8.42, 36.49], [-0.1, 1.97, 36.48], [-4.66, 10.09, 36.09], [-4.59, 12.84, 35.23], [-7.23, 9.1, 35.23], [2.29, 7.92, 34.82], [-0.3, 4.19, 34.89], [2.34, 5.13, 34.0], [-6.99, 6.84, 33.64], [1.16, 3.52, 33.6], [3.45, 6.8, 33.58], [0.07, 6.75, 33.64], [0.04, 1.88, 33.14], [-4.57, 12.14, 32.48], [-6.85, 9.4, 31.94], [2.35, 7.26, 31.76], [0.35, 4.71, 32.18], [-2.18, 3.52, 31.09], [2.37, 5.06, 30.52], [-1.0, 5.13, 30.81], [1.05, 8.51, 30.69], [-0.05, 1.98, 30.63], [-4.58, 10.03, 30.28], [-4.72, 12.74, 29.64], [0.07, 4.34, 29.33], [-2.57, 6.31, 49.2], [-2.11, 10.58, 49.1], [-6.77, 6.75, 48.48], [-2.3, 8.44, 48.09], [-6.0, 8.56, 48.01], [-3.28, 11.64, 47.96], [-4.63, 5.25, 48.32], [-0.07, 6.85, 47.75], [-0.01, 9.59, 46.96], [-2.63, 5.59, 46.5], [-2.41, 11.19, 46.21], [-4.75, 7.48, 46.68], [-2.3, 8.42, 45.57], [-2.33, 3.59, 45.12], [-3.47, 6.78, 45.16], [-1.12, 10.04, 45.17], [-4.5, 9.98, 45.14], [-4.64, 5.17, 44.72], [-0.01, 8.9, 43.89], [-1.99, 6.1, 43.88], [-2.32, 10.53, 43.52], [-4.3, 7.73, 43.53], [-6.86, 6.75, 42.67], [-2.19, 8.34, 42.28], [-5.76, 8.42, 42.26], [-3.45, 11.68, 42.26], [-4.72, 5.24, 42.25], [-0.05, 6.83, 41.86], [0.03, 9.57, 41.0], [-2.61, 5.84, 41.0], [-2.28, 11.21, 40.64], [-4.92, 7.47, 40.64], [-2.36, 8.46, 39.78], [-2.41, 3.6, 39.4], [-3.46, 6.79, 39.38], [-1.15, 10.05, 39.38], [-4.5, 9.97, 39.36], [-4.55, 5.11, 38.98], [-0.01, 8.9, 38.12], [-1.99, 6.1, 38.11], [-2.32, 10.53, 37.75], [-4.3, 7.73, 37.76], [-6.86, 6.75, 36.9], [-2.19, 8.34, 36.51], [-5.76, 8.42, 36.49], [-3.45, 11.68, 36.49], [-4.72, 5.24, 36.48], [-0.05, 6.83, 36.09], [0.03, 9.57, 35.23], [-2.61, 5.84, 35.23], [-2.33, 11.17, 34.83], [-4.91, 7.45, 34.94], [-2.29, 8.4, 34.02], [-2.44, 3.59, 33.67], [-3.47, 6.81, 33.64], [-1.15, 10.03, 33.62], [-4.57, 9.99, 33.65], [-4.59, 5.14, 33.29], [0.14, 8.92, 32.49], [-2.18, 6.16, 32.12], [-2.28, 10.52, 31.91], [-4.46, 7.91, 32.29], [-6.8, 6.65, 31.04], [-2.27, 8.42, 30.53], [-5.6, 8.3, 30.68], [-3.56, 11.69, 30.84], [-4.62, 5.13, 30.86], [-0.19, 6.89, 30.24], [-0.22, 9.64, 29.73], [-4.32, 7.15, 29.63]], "relaxed_positions_A": [[-2.31, 10.26, 7.6], [-4.62, 11.57, 6.8], [-4.62, 6.46, 9.22], [-2.31, 8.11, 9.35], [-2.31, 9.79, 11.61], [-4.62, 11.42, 11.61], [-4.62, 13.05, 13.92], [-2.31, 8.16, 13.92], [-2.31, 9.79, 16.22], [-4.62, 11.42, 16.22], [-4.62, 6.53, 18.53], [-2.31, 8.16, 18.53], [-2.31, 9.79, 20.84], [-4.62, 11.42, 20.84], [-4.62, 6.53, 23.15], [-2.31, 8.16, 23.15], [-2.14, 9.87, 25.33], [-4.51, 11.43, 25.45], [-4.55, 7.1, 27.46], [-1.98, 8.04, 27.36], [2.3, 3.73, 7.6], [-0.0, 5.04, 6.8], [-4.62, 12.99, 9.22], [-6.93, 8.11, 9.35], [2.31, 3.26, 11.61], [0.0, 4.9, 11.61], [0.0, 6.53, 13.92], [-6.92, 8.16, 13.92], [2.31, 3.26, 16.22], [0.0, 4.9, 16.22], [0.0, 0.0, 18.53], [-6.92, 8.16, 18.53], [-6.92, 9.79, 20.84], [0.0, 4.9, 20.84], [0.0, 0.0, 23.15], [-6.92, 8.16, 23.15], [2.36, 3.39, 25.35], [-0.06, 4.74, 25.35], [0.12, 0.2, 27.54], [-6.95, 8.56, 27.91], [-2.31, 3.73, 7.6], [-4.62, 5.04, 6.8], [-0.0, 6.46, 9.22], [2.3, 8.11, 9.35], [-2.31, 3.26, 11.61], [-4.62, 4.9, 11.61], [-4.62, 6.53, 13.92], [2.31, 8.16, 13.92], [-2.31, 3.26, 16.22], [-4.62, 4.9, 16.22], [0.0, 6.53, 18.53], [2.31, 8.16, 18.53], [-2.31, 3.26, 20.84], [-4.62, 4.9, 20.84], [0.0, 6.53, 23.15], [2.31, 8.16, 23.15], [-2.42, 3.17, 25.56], [-4.57, 5.02, 25.53], [0.02, 6.07, 27.83], [2.21, 7.98, 27.89], [2.05, 3.06, 49.2], [2.5, 7.33, 49.1], [-2.15, 3.5, 48.48], [2.32, 5.19, 48.09], [-1.38, 5.31, 48.01], [1.33, 8.39, 47.96], [-0.02, 2.0, 48.32], [-4.68, 10.13, 47.75], [-4.62, 12.86, 46.96], [-7.24, 8.87, 46.5], [2.2, 7.94, 46.21], [-0.14, 4.24, 46.68], [2.32, 5.17, 45.57], [-6.94, 6.87, 45.12], [1.15, 3.54, 45.15], [3.49, 6.8, 45.17], [0.11, 6.74, 45.14], [-0.03, 1.92, 44.72], [-4.63, 12.18, 43.89], [-6.61, 9.38, 43.88], [2.3, 7.28, 43.52], [0.32, 4.49, 43.53], [-2.24, 3.5, 42.66], [2.43, 5.09, 42.28], [-1.15, 5.17, 42.26], [1.16, 8.43, 42.26], [-0.1, 1.99, 42.24], [-4.66, 10.11, 41.86], [-4.59, 12.85, 41.0], [-7.23, 9.12, 41.0], [2.33, 7.96, 40.64], [-0.3, 4.22, 40.64], [2.26, 5.21, 39.78], [-7.03, 6.88, 39.4], [1.16, 3.54, 39.38], [3.47, 6.8, 39.38], [0.12, 6.72, 39.36], [0.06, 1.87, 38.98], [-4.63, 12.18, 38.12], [-6.61, 9.38, 38.11], [2.3, 7.28, 37.75], [0.32, 4.49, 37.76], [-2.24, 3.5, 36.89], [2.43, 5.09, 36.51], [-1.15, 5.17, 36.49], [1.16, 8.43, 36.49], [-0.1, 1.99, 36.47], [-4.66, 10.11, 36.09], [-4.59, 12.85, 35.23], [-7.23, 9.12, 35.23], [2.3, 7.93, 34.84], [-0.29, 4.19, 34.91], [2.33, 5.15, 34.01], [-6.98, 6.85, 33.62], [1.16, 3.54, 33.59], [3.45, 6.81, 33.58], [0.07, 6.77, 33.61], [0.03, 1.9, 33.15], [-4.56, 12.17, 32.49], [-6.84, 9.42, 31.96], [2.34, 7.29, 31.8], [0.32, 4.7, 32.2], [-2.2, 3.55, 31.08], [2.35, 5.09, 30.5], [-1.01, 5.15, 30.81], [1.04, 8.53, 30.68], [-0.05, 2.0, 30.62], [-4.59, 10.05, 30.32], [-4.73, 12.75, 29.66], [0.08, 4.36, 29.35], [-2.57, 6.33, 49.2], [-2.11, 10.59, 49.1], [-6.77, 6.76, 48.48], [-2.3, 8.45, 48.09], [-6.0, 8.57, 48.01], [-3.28, 11.66, 47.96], [-4.63, 5.27, 48.32], [-0.07, 6.86, 47.75], [-0.01, 9.6, 46.96], [-2.63, 5.61, 46.5], [-2.41, 11.21, 46.21], [-4.75, 7.5, 46.68], [-2.3, 8.43, 45.57], [-2.33, 3.6, 45.12], [-3.47, 6.8, 45.15], [-1.12, 10.06, 45.17], [-4.5, 10.0, 45.14], [-4.64, 5.18, 44.72], [-0.01, 8.91, 43.89], [-1.99, 6.12, 43.88], [-2.32, 10.54, 43.52], [-4.3, 7.75, 43.53], [-6.86, 6.76, 42.66], [-2.19, 8.35, 42.28], [-5.76, 8.43, 42.26], [-3.45, 11.7, 42.26], [-4.72, 5.25, 42.24], [-0.05, 6.84, 41.86], [0.03, 9.59, 41.0], [-2.61, 5.85, 41.0], [-2.28, 11.22, 40.64], [-4.92, 7.49, 40.64], [-2.36, 8.47, 39.78], [-2.41, 3.62, 39.4], [-3.45, 6.8, 39.38], [-1.15, 10.07, 39.38], [-4.5, 9.99, 39.36], [-4.55, 5.13, 38.98], [-0.01, 8.91, 38.12], [-1.99, 6.12, 38.11], [-2.32, 10.54, 37.75], [-4.3, 7.75, 37.76], [-6.86, 6.76, 36.89], [-2.19, 8.35, 36.51], [-5.76, 8.43, 36.49], [-3.45, 11.7, 36.49], [-4.72, 5.25, 36.47], [-0.05, 6.84, 36.09], [0.03, 9.59, 35.23], [-2.61, 5.85, 35.23], [-2.32, 11.18, 34.86], [-4.91, 7.45, 34.96], [-2.3, 8.42, 34.03], [-2.42, 3.61, 33.64], [-3.48, 6.82, 33.64], [-1.15, 10.05, 33.62], [-4.57, 10.0, 33.63], [-4.6, 5.16, 33.31], [0.14, 8.95, 32.5], [-2.18, 6.16, 32.16], [-2.3, 10.54, 31.95], [-4.49, 7.92, 32.3], [-6.82, 6.66, 31.05], [-2.28, 8.43, 30.57], [-5.61, 8.31, 30.66], [-3.56, 11.71, 30.84], [-4.62, 5.14, 30.86], [-0.19, 6.91, 30.33], [-0.25, 9.66, 29.76], [-4.31, 7.16, 29.66]], "largest_force_eV_per_A": 0.064}, "notes_on_the_results": {"warnings": ["SrSnO₃'s bare levels, and so the dipole, are those of its partly filled plane, and may be far from a real surface's. So may the line-up, where the crystals hardly bond.", "Alone, the slab of SrSnO₃ has rearranged, moving an atom of O by 2.8 Å. Its bare levels are that slab's, and the work is measured against it.", "The joined cell is the search's own, and wasn't started again from the lower bare film, so it may not be the lowest. A lower one would have a higher work, and could have another line-up and dipole.", "The comparison with measurements had each search's own bare slabs and joined cell, so it doesn't test a work that is found this way."]}, "run_times": ["structure search with the learned potential PET-MAD and D3 (200 atoms): 575 s on 16 vCPUs (AMD EPYC).", "r²SCAN+rVV10 potentials and edges of a bulk crystal in our DFT code, 2 runs (2 to 20 atoms): 4 to 15 s each on 16 vCPUs (AMD EPYC).", "HSE06 band edges of a bulk crystal in our DFT code (2 atoms): 9 s on 16 vCPUs (AMD EPYC).", "HSE06 band edges of a bulk crystal in our DFT code (20 atoms): 12 s on 60 vCPUs (AMD EPYC).", "r²SCAN+rVV10 relaxation of a slab in our DFT code, 5 runs (60 to 200 atoms): 73 to 1,455 s each on 16 vCPUs (AMD EPYC, Intel Xeon).", "r²SCAN+rVV10 single point of a slab in our DFT code, 5 runs (60 to 200 atoms): 56 to 486 s each on 16 vCPUs (AMD EPYC).", "r²SCAN+rVV10 relaxation of the film that starts from the table's slab in our DFT code (140 atoms): 115 s on 16 vCPUs (Intel Xeon).", "r²SCAN+rVV10 single point of the film that starts from the table's slab in our DFT code (140 atoms): 170 s on 16 vCPUs (Intel Xeon).", "HSE06 band edges of CdTe, at listed points and over the zone, in our DFT code (2 atoms): 10 s on 16 vCPUs (AMD EPYC).", "HSE06 band edges of SrSnO₃, at listed points and over the zone, in our DFT code (20 atoms): 17 s on 16 vCPUs (AMD EPYC)."]}